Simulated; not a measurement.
{"material": "amorphous Ge₂₉Si₉Te₆₂", "family": "chalcogenide glasses", "design": {"Ge": 29, "As": 0, "Sb": 0, "Si": 9, "Ga": 0, "chalcogens": {"Te": 100}}, "nominal_atomic_percent": {"Ge": 29, "Si": 9, "Te": 62.0}, "method": "One small cell of this glass, which a learned potential quenched from the melt. r²SCAN-D3 in the DFT code relaxed the atoms without spin, in a cell whose volume the potential had set, and HSE06 was run on the result. A gap lies between a cell's highest filled and lowest empty levels at Γ. The gap without tail states leaves about four orbitals per hundred atoms out of each band. The formation energy is from the elements' crystals, with no correction. The quench is many orders of magnitude faster than any real melt's, and the glass has no hydrogen or pores, so a deposited film may be denser or lighter. This composition may crystallise or unmix when it is really melted. In tests r²SCAN-D3 lowered the potential's resting cells by 20 to 75 meV/atom, so the potential's structures are approximate.", "check_against_measurements": "None of these values has been checked against measurements.", "atoms_in_the_cell": {"Ge": 23, "Si": 7, "Te": 49}, "shows_crystalline_order": false, "formation_energy_ev_per_atom": 0.05, "r2scan_gap_ev": 0.243, "r2scan_gap_without_tail_states_ev": 0.906, "hse06_gap_ev": 0.419, "hse06_gap_without_tail_states_ev": 1.226, "relaxation": {"converged": true, "steps": 20, "energy_change_ev": -2.179, "largest_force_left_ev_per_angstrom": 0.044}, "structure_from_the_learned_potential": {"cubic_cell_side_angstrom": 13.899, "positions_angstrom": {"Ge": [[3.896, 8.783, 13.383], [9.674, 3.225, 13.157], [8.942, 8.215, 13.742], [1.944, 5.464, 1.938], [6.86, 11.574, 0.484], [11.757, 11.768, 10.531], [11.83, 1.09, 9.698], [0.969, 10.877, 4.378], [8.288, 12.486, 2.539], [1.011, 13.616, 11.247], [5.636, 2.624, 6.937], [7.644, 6.183, 1.26], [5.029, 12.353, 12.655], [10.94, 13.308, 13.669], [13.554, 7.298, 5.896], [6.308, 9.407, 4.452], [3.989, 2.012, 3.58], [1.592, 5.972, 11.772], [13.874, 3.114, 4.04], [3.235, 8.809, 6.401], [4.356, 12.758, 8.727], [5.914, 5.334, 4.581], [3.093, 13.599, 4.689]], "Si": [[2.732, 10.031, 2.994], [9.099, 9.24, 8.818], [12.57, 6.952, 12.81], [11.936, 1.378, 6.138], [7.724, 2.564, 1.94], [4.522, 1.803, 10.528], [8.914, 6.728, 11.777]], "Te": [[4.482, 11.866, 3.117], [7.914, 7.189, 3.864], [11.518, 2.033, 3.733], [5.72, 8.978, 7.108], [5.668, 3.681, 9.336], [7.936, 1.163, 13.779], [11.111, 5.616, 11.187], [9.614, 4.312, 1.845], [6.202, 13.796, 10.693], [11.378, 12.842, 6.419], [13.674, 5.708, 3.694], [7.526, 7.563, 9.839], [5.968, 9.117, 1.083], [5.662, 4.086, 2.072], [1.724, 9.594, 0.744], [2.909, 13.854, 13.432], [9.863, 13.597, 10.766], [8.37, 11.12, 4.799], [12.26, 1.726, 0.181], [1.22, 4.538, 9.661], [0.463, 2.139, 6.404], [2.144, 11.201, 6.712], [10.886, 12.302, 2.259], [1.77, 2.657, 2.129], [3.736, 2.583, 12.779], [13.268, 12.917, 8.651], [0.666, 13.213, 3.36], [3.987, 6.227, 12.735], [8.736, 10.704, 12.73], [3.492, 7.815, 3.93], [1.693, 7.07, 7.607], [11.429, 8.192, 0.749], [7.414, 4.807, 12.455], [11.251, 9.253, 10.105], [5.668, 13.897, 6.618], [7.722, 0.903, 3.797], [4.184, 10.286, 11.282], [2.621, 0.963, 9.087], [10.752, 2.691, 7.936], [7.724, 3.718, 5.797], [12.744, 9.475, 4.572], [13.523, 2.148, 11.498], [0.073, 5.039, 13.805], [11.466, 6.361, 7.182], [0.406, 8.302, 11.541], [13.082, 11.82, 12.791], [3.546, 3.66, 5.673], [8.009, 11.383, 8.452], [9.8, 8.445, 6.508]]}}, "structure_relaxed_by_dft": {"cubic_cell_side_angstrom": 13.899, "positions_angstrom": {"Ge": [[3.788, 8.834, 13.343], [9.771, 2.938, 12.885], [8.939, 8.034, 13.573], [1.831, 5.763, 1.965], [6.974, 11.482, 0.52], [11.672, 11.552, 10.249], [11.693, 0.97, 10.144], [0.968, 11.058, 4.287], [8.418, 12.401, 2.781], [1.079, 13.363, 11.258], [5.67, 2.765, 7.065], [7.092, 6.882, 1.005], [5.046, 12.264, 12.685], [10.704, 13.149, 13.525], [13.556, 7.551, 5.874], [6.401, 9.345, 4.378], [4.065, 2.213, 3.736], [1.626, 5.875, 11.726], [13.702, 3.381, 4.217], [3.327, 8.874, 6.37], [4.484, 12.847, 8.574], [6.077, 5.478, 4.524], [3.041, 13.686, 4.772]], "Si": [[2.753, 10.255, 2.904], [9.245, 8.928, 8.698], [12.596, 6.965, 12.908], [11.869, 1.73, 6.419], [7.887, 2.468, 1.886], [4.503, 1.875, 10.589], [8.978, 6.454, 11.719]], "Te": [[4.487, 12.084, 3.137], [8.06, 7.173, 3.514], [11.26, 2.415, 4.046], [5.824, 8.5, 6.949], [5.951, 3.651, 9.535], [7.954, 0.982, 13.774], [11.303, 5.53, 11.256], [9.689, 4.193, 1.414], [6.06, 13.76, 10.726], [11.538, 13.147, 6.373], [13.521, 5.983, 3.648], [7.814, 7.05, 9.597], [5.673, 9.213, 1.254], [5.73, 3.872, 2.18], [1.636, 9.678, 0.718], [2.833, 13.707, 13.463], [9.513, 12.982, 10.0], [8.213, 11.209, 5.14], [12.25, 1.41, 0.208], [1.379, 4.384, 9.735], [0.41, 2.527, 6.579], [2.296, 11.336, 6.585], [10.923, 12.207, 2.15], [1.757, 2.957, 2.393], [3.727, 2.399, 12.934], [13.229, 13.064, 8.587], [0.596, 13.413, 3.371], [4.014, 6.28, 12.734], [8.559, 10.42, 12.598], [3.308, 8.012, 3.913], [1.622, 7.316, 7.588], [11.322, 8.136, 0.78], [7.417, 4.609, 12.404], [11.441, 9.002, 9.909], [5.884, 0.182, 6.66], [8.003, 0.936, 3.9], [4.066, 10.302, 11.229], [2.721, 1.017, 9.068], [10.726, 2.754, 8.435], [7.734, 4.008, 6.026], [12.661, 9.744, 4.705], [13.777, 1.939, 11.756], [0.072, 5.021, 13.851], [11.517, 6.28, 6.944], [0.458, 8.246, 11.593], [12.928, 11.689, 12.524], [3.587, 3.798, 5.829], [7.859, 11.01, 8.687], [9.745, 8.307, 6.278]]}}, "run_times": ["a learned potential's quench at 0.5 K/ps in LAMMPS, 4 melts to a run, 4 runs (400 atoms): 5,611 to 7,897 s each on 4 vCPUs (AMD EPYC).", "a learned potential's quench of 6 small cells in LAMMPS (79 atoms): 275 s on 4 vCPUs (AMD EPYC).", "r²SCAN-D3 relaxation, 6 runs (79 atoms): 89 to 271 s each on 16 vCPUs (AMD EPYC).", "r²SCAN-D3 single point, 6 runs (79 atoms): 9 to 18 s each on 16 vCPUs (AMD EPYC).", "HSE06 single point, 6 runs (79 atoms): 29 to 42 s each on 16 vCPUs (AMD EPYC)."]}